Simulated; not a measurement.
{"formula": "Tl2Zn2Si8O19", "space_group": "C2", "property": "Bader charges", "method": {"name": "r²SCAN, with Bader's analysis of the density", "program": "our DFT code", "known_error": "In our tests on over 100 crystals, our DFT code's and VASP's mean charges of an element differed by 0.01 e in the median, and by about 0.3 e at most, in perchlorates, where our DFT code's match a calculation with all the electrons."}, "notes": ["Sites are numbered by element in the order of the structure's list, and are given only where an element's atoms differ by 0.05 e or more.", "A Bader charge is not an oxidation state: in a salt it's usually smaller, and in an alloy it also counts how the atoms share the space.", "Our own script averages the atoms' charges, and gives any maximum of the density on a bond between two like atoms of a non-metal or metalloid to those atoms.", "The values leave out spin–orbit coupling.", "The remaining notes are on the crystal's structure and ground state.", "The gap in r²SCAN is typically 20 to 30% too narrow, by our tests.", "With spin–orbit coupling a gap in r²SCAN is usually too narrow, so it needn't be nearer the real one than the gap without."], "values": {"mean_charges_e": {"Tl": 0.83, "Zn": 1.36, "Si": 3.35, "O": -1.64}, "charges_of_unlike_sites_e": {"O1": -1.69, "O2": -1.69, "O3": -1.68, "O4": -1.69, "O5": -1.55, "O6": -1.69, "O7": -1.68, "O8": -1.53, "O9": -1.69, "O10": -1.55}, "mean_basin_volumes_Å3": {"Tl": 28.1, "Zn": 10.7, "Si": 2.7, "O": 17.0}}, "structure": {"cell": {"a": 13.837, "b": 5.104, "c": 12.533, "beta": 107.26}, "sites": [["Tl", "4c", 0.1278, 0, 0.1469], ["Zn", "4c", 0.2015, 0.0215, 0.9105], ["Si", "4c", -0.0004, 0.6664, 0.3323], ["Si", "4c", 0.0726, 0.5176, 0.9229], ["Si", "4c", 0.1266, 0.1761, 0.4292], ["Si", "4c", 0.2019, 0.9319, 0.6578], ["O", "2a", 0, 0.6052, 0], ["O", "4c", 0.0131, 0.64, 0.7999], ["O", "4c", 0.038, 0.3926, 0.3938], ["O", "4c", 0.083, 0.8933, 0.3784], ["O", "4c", 0.0836, 0.2067, 0.9215], ["O", "4c", 0.1052, 0.7412, 0.6458], ["O", "4c", 0.1689, 0.16, 0.5632], ["O", "4c", 0.1811, 0.6676, 0.9676], ["O", "4c", 0.2147, 0.2485, 0.3747], ["O", "4c", 0.246, 0.0454, 0.781]], "relaxed_in": "r²SCAN", "starting_structure": "a guess, made by putting other elements into another crystal's structure, and relaxing or resizing it with learned potentials"}, "ground_state": {"method": "r²SCAN", "program": "our DFT code", "energy_above_hull_meV_per_atom": 4, "magnetic_order": "none"}, "run_times": {"this_property": ["Our DFT code, r²SCAN single point with Bader charges (31 atoms, 96 k-points): 25 s on 16 vCPUs (Intel Xeon)."]}}